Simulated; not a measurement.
{"formula": "Y3AgSnS7", "space_group": "P6_3", "property": "band gap", "method": {"name": "HSE06, without phonons or spin–orbit coupling, but for the values that name the coupling", "program": "dft", "known_error": "In our tests on 80 compounds of Cu or Ag, HSE06 missed the measured gap by 0.35 eV on average, and was usually too narrow."}, "notes": ["HSE06's band edges were sought on its k-mesh, at points where the ground state's bands lie at or near their edges, and where its own levels pointed to a narrower gap. So a place that symmetry doesn't fix is usually taken from those bands, and is only rough.", "The change that spin–orbit coupling makes to the gap is from HSE06 made self-consistent with it.", "Coordinates of k are in the reciprocal axes of the conventional cell."], "structure": {"cell": {"a": 9.785, "c": 6.264}, "sites": [["Ag", "2a", 0, 0, 0], ["Y", "6c", 0.1535, 0.3628, 0.2445], ["Sn", "2b", "1/3", "2/3", 0.806], ["S", "2b", "1/3", "2/3", 0.4247], ["S", "6c", 0.0847, 0.5626, -0.0108], ["S", "6c", 0.1223, 0.2717, 0.661]], "relaxed_in": "r²SCAN", "starting_structure": "a guess, made by putting other elements into another crystal's structure, and relaxing or resizing it with learned potentials"}, "values": {"band_gap_eV": 2.52, "gap_type": "indirect, but nearly direct", "valence_top_at": "M", "conduction_bottom_at": "near k = (0, 0, 0.36)", "least_direct_gap_eV": 2.54, "least_direct_gap_at": "near k = (0, 0, 0.36)", "band_gap_with_spin_orbit_eV": 2.52, "least_direct_gap_with_spin_orbit_eV": 2.53}, "ground_state": {"method": "r²SCAN", "program": "dft", "energy_above_hull_meV_per_atom": 41, "band_gap_eV": 1.91, "band_gap_with_spin_orbit_eV": 1.91, "magnetic_order": "none"}, "run_times": {"this_property": ["HSE06 single point with band energies, 2 runs (24 atoms): 26 s (12 k-points, bands at 1 k-point) and 72 s (36 k-points, bands at 4 k-points) on 16 vCPUs (AMD EPYC).", "HSE06+SOC single point with band energies (24 atoms, 12 k-points, bands at 1 k-point): 1.8 min on 32 vCPUs (AMD EPYC).", "Together these used 82 vCPU-minutes."]}}